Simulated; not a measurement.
{"formula": "La8Te", "space_group": "P-62m", "property": "Bader charges", "method": {"name": "r²SCAN, with Bader's analysis of the density", "program": "our DFT code", "known_error": "In our tests on over 100 crystals, our DFT code's and VASP's mean charges of an element differed by 0.01 e in the median, and by about 0.3 e at most, in perchlorates, where our DFT code's match a calculation with all the electrons."}, "notes": ["Sites are numbered by element in the order of the structure's list, and are given only where an element's atoms differ by 0.05 e or more.", "A Bader charge is not an oxidation state: in a salt it's usually smaller, and in an alloy it also counts how the atoms share the space.", "Our own script averages the atoms' charges, and gives any maximum of the density on a bond between two like atoms of a non-metal or metalloid to those atoms.", "Electrons between the atoms, as in an electride, count as an atom's unless the density has a maximum there.", "The values leave out spin–orbit coupling."], "caution": "The crystal's structure or ground state is in some doubt; see the notes after the results.", "values": {"mean_charges_e": {"La": 0.19, "Te": -1.48}, "charges_of_unlike_sites_e": {"La1": -0.36, "La2": 0.53, "La3": 0.2}, "mean_basin_volumes_Å3": {"La": 36.8, "Te": 38.2}}, "structure": {"cell": {"a": 9.75, "c": 4.037}, "sites": [["La", "2c", "1/3", "2/3", 0], ["La", "3f", 0.2663, 0, 0], ["La", "3g", 0.6241, 0, 0.5], ["Te", "1b", 0, 0, 0.5]], "relaxed_in": "r²SCAN", "starting_structure": "a guess, made by putting other elements into another crystal's structure, and relaxing or resizing it with learned potentials"}, "ground_state": {"method": "r²SCAN", "program": "our DFT code", "energy_above_hull_meV_per_atom": 43, "magnetic_order": "ferromagnetic", "kind_of_order_is_decided_in_this_method": false}, "notes_on_the_results": {"notes": ["The remaining notes are on the crystal's structure and ground state.", "The magnetic order is undecided, since the lowest states are too close to rank with confidence. DFT often gives a metal weak moments that the real one lacks, so this one's may not be real."]}, "run_times": {"this_property": ["Our DFT code, r²SCAN single point with Bader charges (9 atoms, 300 k-points, spin-polarised): 3.3 min on 4 vCPUs (Intel Xeon)."]}}